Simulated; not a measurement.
{"title": "Ordered monolayers of R–SO₃H (R = phenyl) on bare β-Ga₂O₃(010)", "method": "Plane-wave PAW DFT in VASP 6.6.1, at 0 K with no vibrations. rev-vdW-DF2 relaxed the structures, and r²SCAN+rVV10, optB88-vdW and BEEF-vdW are single points on those. The three vdW-DFs use VASP's recommended PAW datasets at 500 eV, and r²SCAN+rVV10 harder ones at 600 eV. The single points have real-space projectors, a dipole correction and on a metal a finer mesh of k-points than the relaxations. Smearing is Gaussian, of 0.15 eV on a metal and otherwise 0.03, and energies are extrapolated to none. At each density, rigid molecules with extended chains were packed from random starts, the learned potential PET-MAD-S with D3 relaxed and varied the best of those, and DFT relaxed the lowest few. The free molecule is the lowest of up to four conformers, with its chain extended. A second search on the potential began from the lowest arrangements of the heads and their protons that it had found with ethyl tails.", "known_errors": "This kind of calculation missed our marks against measured monolayers, each of which was compared at its measured density, or else at the one with the lowest energy per molecule. For 33 layers the change of work function was off by 0.5 to 0.6 eV (69 to 87%, by the functional), mostly too negative, which is about as poor as guessing one value. Only 8 of those were measured from a clean face, and there rev-vdW-DF2 was off by 0.4 eV (56%). The tilts of 22 were off by 23° (109%), mostly too large. The thicknesses of 13 were off by 18%, and the densities of 18 by 19%, both mostly too small. The energies are unchecked. A second, harder search of 55 random layers found a packing over 0.1 eV lower for 3 of them, by up to 0.3 eV (16%). It moved their changes of work function, which depend strongly on the packing, by about 0.14 eV (12%) on average, and by up to 1.6 eV. Finer k-points moved 16 layers' energies by at most 0.02 eV (0.3% on average). The layer is a perfect crystal with at most three molecules in its cell, on a flat face. So small a cell can space the heads unevenly, which overstates a layer's crowding. A real layer has disordered chains, domains and pinholes, and may rebuild the face, as thiolates do on Cu, Ag and Au by binding adatoms. The search started from the stated form of the head, with acidic protons free to move, so another form may be lower. No barrier to forming the layer, or to its falling apart, was calculated. The energies leave out the entropy that a gas loses on binding, and any solvent, so they don't by themselves say which density forms. ", "face": {"name": "bare β-Ga₂O₃(010)", "made": "The slab was cut from the bulk crystal, with 6 planes, of which the lowest 2 are held. Its back is bare and relaxed. It keeps the lattice constants of r²SCAN+rVV10, and was relaxed again in each layer's own cell.", "known_error": "The values are for the face as it was prepared, unless a doubt says otherwise. "}, "molecule": {"formula": "C₆H₆O₃S", "smiles": "OS(=O)(=O)c1ccccc1", "R": "phenyl"}, "equation": "R–SO₃H → RSO₃* + H*", "notation": "* marks what is on the face, and a negative energy is downhill from the clean face and the gas. The H* is on one of the face's anions. A tilt is from the face's normal, and the thickness runs from the clean face's highest atom to each molecule's highest, both other than H, and is averaged over the cell's molecules. The change of work function is that of the vacuum level over the face, against that under the slab. It leaves out band bending.", "layers": [{"molecules_per_nm²": 4.37, "area_per_molecule_Å²": 22.9, "molecules_in_the_cell": 3, "k_points": "2×3", "energy_per_area_in_rev-vdW-DF2_eV_per_nm²": -12.0, "tilt_of_each_tail_degrees": [43, 39, 33], "thickness_Å": 6.1, "each_molecule's_bonds_to_the_face_Å": ["O–Ga 2.03", "O–Ga 2.05, O–Ga 2.22", "O–Ga 1.92, O–Ga 1.96"], "packings_relaxed_with_the_potential": 457, "DFT's_other_packings_above_it_eV_per_molecule": [0.02, 0.06]}, {"molecules_per_nm²": 2.91, "area_per_molecule_Å²": 34.4, "molecules_in_the_cell": 2, "k_points": "2×3", "energy_per_area_in_rev-vdW-DF2_eV_per_nm²": -9.0, "tilt_of_each_tail_degrees": [74, 37], "thickness_Å": 5.1, "each_molecule's_bonds_to_the_face_Å": ["O–Ga 1.91, O–Ga 1.94", "O–Ga 1.98"], "packings_relaxed_with_the_potential": 433, "DFT's_other_packings_above_it_eV_per_molecule": [0.02, 0.05]}, {"molecules_per_nm²": 1.46, "area_per_molecule_Å²": 68.7, "molecules_in_the_cell": 1, "k_points": "2×3", "energy_per_area_in_rev-vdW-DF2_eV_per_nm²": -5.4, "tilt_of_each_tail_degrees": [75], "thickness_Å": 4.1, "each_molecule's_bonds_to_the_face_Å": ["O–Ga 1.92, O–Ga 1.98"], "packings_relaxed_with_the_potential": 230, "DFT's_other_packings_above_it_eV_per_molecule": [0.11, 0.17]}], "between_the_densities": {"molecules_per_nm²_with_the_lowest_energy_per_molecule": {"rev-vdW-DF2": 1.46, "r²SCAN+rVV10": 1.46, "optB88-vdW": 1.46, "BEEF-vdW": 1.46}, "one_density_is_within_0.05_eV_of_the_lowest_in_every_method": true, "note": "An added molecule's energy is a small difference between two layers, which magnifies their errors several times."}, "structure_of_one_layer": {"molecules_per_nm²": 4.37, "cell_Å": [[2.884, 11.854, 0.0], [-5.797, 0.0, 0.0], [0.0, 0.0, 36.0]], "atoms_Å": ["Ga -2.88 7.38 1.37 held", "Ga -0.05 4.48 1.37 held", "Ga 1.46 10.06 1.40 held", "Ga -4.38 1.80 1.40 held", "O -1.26 7.88 1.00 held", "O -1.66 3.98 1.00 held", "O 1.37 8.22 1.04 held", "O -4.30 3.64 1.04 held", "O -4.34 0.07 1.01 held", "O 1.42 11.79 1.01 held", "Ga -1.46 0.98 2.49 held", "Ga -1.47 10.88 2.49 held", "Ga -2.79 4.06 2.47 held", "Ga -0.13 7.80 2.47 held", "O 0.07 2.01 2.72 held", "O -2.99 9.85 2.72 held", "O -2.98 2.07 2.68 held", "O 0.05 9.79 2.68 held", "O 0.10 5.85 2.57 held", "O -3.03 6.01 2.57 held", "Ga -2.93 6.95 4.20", "Ga 0.00 4.90 4.21", "Ga 1.52 9.96 4.25", "Ga -4.46 1.91 4.26", "O -1.30 7.80 4.10", "O -1.63 4.05 4.11", "O 1.29 7.98 4.14", "O -4.22 3.88 4.15", "O -4.32 -0.01 4.14", "O -1.49 0.03 4.14", "Ga -1.44 1.04 5.69", "Ga -1.49 10.83 5.69", "Ga -2.78 4.05 5.68", "Ga -0.14 7.80 5.65", "O 0.15 1.95 5.78", "O -3.09 9.91 5.76", "O -3.02 2.06 5.72", "O 0.08 9.81 5.69", "O 0.04 5.89 5.75", "O -2.98 5.96 5.73", "Ga -2.96 6.98 7.29", "Ga 0.02 4.94 7.38", "Ga 1.44 9.96 7.26", "Ga -4.39 1.90 7.30", "O -1.36 7.87 7.20", "O -1.58 4.03 7.25", "O 1.27 7.99 7.19", "O -4.22 3.87 7.26", "O -1.48 11.81 7.31", "O -1.47 0.05 7.29", "Ga -1.51 1.09 8.81", "Ga -1.46 10.70 8.80", "Ga -2.80 4.00 8.72", "Ga -0.15 7.81 8.68", "O 0.05 2.09 8.75", "O -3.02 9.73 8.71", "O -3.03 2.06 8.75", "O 0.08 9.76 8.66", "O 0.17 5.99 8.86", "O -3.08 5.93 8.82", "O -1.06 8.10 10.48", "S 0.13 8.41 11.37", "O 1.33 8.12 10.52", "O 0.08 9.72 11.97", "C 0.09 7.22 12.67", "C 0.05 5.87 12.34", "C 0.05 4.93 13.37", "C 0.07 5.34 14.70", "C 0.09 6.70 15.02", "C 0.10 7.66 14.00", "H 0.03 5.55 11.30", "H 0.03 3.86 13.12", "H 0.06 4.60 15.50", "H 0.10 7.03 16.06", "H 0.12 8.72 14.22", "O -2.82 5.63 11.94", "S -2.88 4.30 11.38", "O -4.07 3.99 10.54", "O -1.71 3.95 10.46", "C -2.85 3.16 12.74", "C -2.84 3.67 14.04", "C -2.87 2.78 15.11", "C -2.90 1.40 14.88", "C -2.90 0.91 13.57", "C -2.88 1.79 12.50", "H -2.82 4.75 14.19", "H -2.87 3.17 16.14", "H -2.93 0.71 15.72", "H -2.93 -0.17 13.38", "H -2.90 1.42 11.47", "O 0.17 1.67 11.61", "S 0.06 0.29 11.23", "O -1.18 0.00 10.40", "O 1.27 -0.19 10.45", "C 0.01 -0.71 12.68", "C 0.10 -2.10 12.58", "C 0.10 -2.86 13.74", "C 0.04 -2.23 14.99", "C -0.03 -0.83 15.07", "C -0.05 -0.06 13.91", "H 0.17 -2.60 11.62", "H 0.16 -3.95 13.67", "H 0.05 -2.83 15.90", "H -0.07 -0.34 16.05", "H -0.09 1.03 13.96", "H -3.45 9.34 9.52", "H 0.38 2.49 9.59", "H 1.70 5.99 9.07"]}, "run_times": ["rev-vdW-DF2 relaxation of a molecule in VASP, with the learned potential PET-MAD-S choosing the steps (16 atoms): 421 s on 32 vCPUs (Intel Xeon).", "single points of a molecule in VASP, in rev-vdW-DF2, optB88-vdW, BEEF-vdW (16 atoms): 269 s on 32 vCPUs (AMD EPYC).", "single points of a molecule in VASP, in r²SCAN+rVV10 (16 atoms): 225 s on 32 vCPUs (AMD EPYC).", "search over packings with the learned potential PET-MAD-S and D3, 12 runs (84 to 108 atoms): 431 to 1,150 s each on 32 vCPUs (AMD EPYC, Intel Xeon).", "rev-vdW-DF2 relaxation in VASP, with the learned potential PET-MAD-S choosing the steps, 13 runs (60 to 108 atoms): 458 to 1,020 s each on 32 vCPUs (AMD EPYC, Intel Xeon).", "single points in VASP, in rev-vdW-DF2, optB88-vdW, BEEF-vdW, 4 runs (60 to 108 atoms): 710 to 1,656 s each on 32 vCPUs (AMD EPYC, Intel Xeon).", "single points in VASP, in r²SCAN+rVV10, 4 runs (60 to 108 atoms): 2,019 to 3,545 s each on 32 vCPUs (AMD EPYC, Intel Xeon).", "single points in VASP, in rev-vdW-DF2, with spin, 3 runs (76 to 108 atoms): 576 to 931 s each on 32 vCPUs (Intel Xeon).", "search over packings with the learned potential PET-MAD-S and D3, 6 runs (72 to 76 atoms): 344 to 551 s each on 16 vCPUs (AMD EPYC, Intel Xeon)."]}